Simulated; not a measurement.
{"formula": "Ba4MgSbO8", "space_group": "Cmmm", "property": "Bader charges", "method": {"name": "r²SCAN, with Bader's analysis of the density", "program": "our DFT code", "known_error": "In our tests on over 100 crystals, our DFT code's and VASP's mean charges of an element differed by 0.01 e in the median, and by about 0.3 e at most, in perchlorates, where our DFT code's match a calculation with all the electrons."}, "notes": ["Sites are numbered by element in the order of the structure's list, and are given only where an element's atoms differ by 0.05 e or more.", "A Bader charge is not an oxidation state: in a salt it's usually smaller, and in an alloy it also counts how the atoms share the space.", "Our own script averages the atoms' charges, and gives any maximum of the density on a bond between two like atoms of a non-metal or metalloid to those atoms.", "Electrons between the atoms, as in an electride, count as an atom's unless the density has a maximum there.", "The values leave out spin–orbit coupling.", "The remaining notes are on the crystal's structure and ground state.", "r²SCAN can give a metal moments that are too large, or that the real one lacks, and can choose the wrong order."], "caution": "The crystal's structure or ground state is in some doubt; see the notes after the results.", "structure": {"cell": {"a": 5.746, "b": 13.477, "c": 5.794}, "sites": [["Ba", "4i", 0, 0.358, 0], ["Ba", "4j", 0, 0.1435, 0.5], ["Mg", "2a", 0, 0, 0], ["Sb", "2c", 0.5, 0, 0.5], ["O", "4i", 0, 0.1592, 0], ["O", "4j", 0, 0.3494, 0.5], ["O", "8o", 0.2559, 0, 0.257]], "relaxed_in": "r²SCAN", "starting_structure": "a guess, made by putting other elements into another crystal's structure, and relaxing or resizing it with learned potentials"}, "values": {"mean_charges_e": {"Ba": 1.55, "Mg": 1.76, "Sb": 2.98, "O": -1.37}, "charges_of_unlike_sites_e": {"O1": -1.26, "O2": -1.4, "O3": -1.41}, "mean_basin_volumes_Å3": {"Ba": 23.5, "Mg": 4.7, "Sb": 8.8, "O": 14.6}}, "ground_state": {"method": "r²SCAN", "program": "our DFT code", "energy_above_hull_meV_per_atom": 0, "magnetic_order": "ferromagnetic", "kind_of_order_is_decided_in_this_method": false}, "notes_on_the_results": {"notes": ["The remaining notes are on the crystal's structure and ground state.", "The magnetic order is undecided, since the lowest states are too close to rank with confidence.", "The ground state's Fermi level lies about 0.3 eV below a gap of about 3.7 eV, with 1 hole between them for every 14 atoms. The crystal's carriers and moments are those of holes in its anions' p bands. A functional without exact exchange spreads such holes too far, and so can a hybrid on the same symmetric structure. A real crystal would probably trap them, on single anions or in bonds between two, and not be a magnetic metal."]}, "run_times": {"this_property": ["Our DFT code, r²SCAN single point with Bader charges (14 atoms, 576 k-points, spin-polarised): 47 s on 16 vCPUs (Intel Xeon)."]}}